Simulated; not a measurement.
{"series": "Paramagnetic defects on a site of Ga in zinc-blende GaAs, at the charge -2", "what_changes": "what is there (a small v is a vacancy)", "about": "These values are gathered from the members' own records, and the series may have further members that aren't given here. A pair of members is compared in the methods that have both. The methods disagree on it if two put it in opposite orders, each by more than any stated margin, and it's otherwise too close to tell if one is within that margin. Signs are counted likewise. A percentage is null where the mean size is within the margin. Agreement between methods doesn't show that they're right.", "quantities": [{"quantity": "the principal hyperfine coupling of ⁷⁵As, for the shell and along the axis where it's largest in HSE06, in MHz", "methods_and_checks": ["These are calculated by DFT in VASP, in HSE06, a dielectric-dependent PBE0, r²SCAN and PBEsol, all at HSE06's static structure, with no spin–orbit coupling. Even in the hybrids, a small isotropic part can be off by tens of per cent or more for that reason, as each record's tests on radicals show. Each cell has one k-point. For the same spin density a coupling goes as 1/S. Against measured couplings, HSE06's median error in size was 7% for nuclei other than transition-metal guests' own, which passed our check, and 39% for those, which missed it: d³ and d⁵ ions were too small, and the d⁷ and d⁸ ions of Co, Ni and Cu too large."], "members": [{"member": "Pd_Ga, S = 1/2", "note": "its one k-point may be rough. In PBEsol this coupling differs between the one k-point and a mesh by 20% of the larger.", "HSE06": 527.0, "DD-PBE0": 467.0, "r²SCAN": 501.0, "PBEsol": 421.0}, {"member": "Pt_Ga, S = 1/2", "note": "the PAW file's error in its metal's a is large. In PBEsol this coupling differs between the one k-point and a mesh by 19% of the larger.", "HSE06": 547.0, "DD-PBE0": 490.0, "r²SCAN": 527.0, "PBEsol": 444.0}, {"member": "v_Ga, S = 1/2", "note": "its one k-point may be rough. In PBEsol this coupling differs between the one k-point and a mesh by 21% of the larger.", "HSE06": 724.0, "DD-PBE0": 572.0, "r²SCAN": 643.0, "PBEsol": 484.0}], "agreement": {"margin": 1.0, "all methods": {"on_each_member's_sign": {"agree": 3, "disagree": 0}, "on_each_pair's_order": {"agree": 3, "disagree": 0}}, "DD-PBE0 against HSE06": {"on_each_member's_sign": {"agree": 3, "disagree": 0}, "on_each_pair's_order": {"agree": 3, "disagree": 0}, "mean_difference": -89.7, "mean_absolute_difference_as_percent_of_the_mean_size": 15.0, "mean_absolute_difference_in_changes_between_members_as_percent_of_their_mean_size": 48.2}, "r²SCAN against HSE06": {"on_each_member's_sign": {"agree": 3, "disagree": 0}, "on_each_pair's_order": {"agree": 3, "disagree": 0}, "mean_difference": -42.3, "mean_absolute_difference_as_percent_of_the_mean_size": 7.1, "mean_absolute_difference_in_changes_between_members_as_percent_of_their_mean_size": 31.0}, "PBEsol against HSE06": {"on_each_member's_sign": {"agree": 3, "disagree": 0}, "on_each_pair's_order": {"agree": 3, "disagree": 0}, "mean_difference": -150.0, "mean_absolute_difference_as_percent_of_the_mean_size": 25.0, "mean_absolute_difference_in_changes_between_members_as_percent_of_their_mean_size": 69.5}}}, {"quantity": "the principal hyperfine coupling of ⁶⁹Ga, for the shell and along the axis where it's largest in HSE06, in MHz", "methods_and_checks": ["These are calculated by DFT in VASP, in HSE06, a dielectric-dependent PBE0, r²SCAN and PBEsol, all at HSE06's static structure, with no spin–orbit coupling. Even in the hybrids, a small isotropic part can be off by tens of per cent or more for that reason, as each record's tests on radicals show. Each cell has one k-point. For the same spin density a coupling goes as 1/S. Against measured couplings, HSE06's median error in size was 7% for nuclei other than transition-metal guests' own, which passed our check, and 39% for those, which missed it: d³ and d⁵ ions were too small, and the d⁷ and d⁸ ions of Co, Ni and Cu too large."], "members": [{"member": "Pd_Ga, S = 1/2", "note": "its one k-point may be rough. In PBEsol this coupling differs between the one k-point and a mesh by 17% of the larger.", "HSE06": 108.0, "DD-PBE0": 107.0, "r²SCAN": 111.0, "PBEsol": 105.0}, {"member": "Pt_Ga, S = 1/2", "note": "the PAW file's error in its metal's a is large. In PBEsol this coupling differs between the one k-point and a mesh by 15% of the larger.", "HSE06": 137.0, "DD-PBE0": 133.0, "r²SCAN": 139.0, "PBEsol": 127.0}, {"member": "v_Ga, S = 1/2", "note": "its one k-point may be rough. In PBEsol this coupling differs between the one k-point and a mesh by 13% of the larger.", "HSE06": -45.8, "DD-PBE0": -30.6, "r²SCAN": -33.1, "PBEsol": -14.7}], "agreement": {"margin": 1.0, "all methods": {"on_each_member's_sign": {"agree": 3, "disagree": 0}, "on_each_pair's_order": {"agree": 3, "disagree": 0}}, "DD-PBE0 against HSE06": {"on_each_member's_sign": {"agree": 3, "disagree": 0}, "on_each_pair's_order": {"agree": 3, "disagree": 0}, "mean_difference": 3.4, "mean_absolute_difference_as_percent_of_the_mean_size": 6.9, "mean_absolute_difference_in_changes_between_members_as_percent_of_their_mean_size": 10.5}, "r²SCAN against HSE06": {"on_each_member's_sign": {"agree": 3, "disagree": 0}, "on_each_pair's_order": {"agree": 3, "disagree": 0}, "mean_difference": 5.9, "mean_absolute_difference_as_percent_of_the_mean_size": 6.1, "mean_absolute_difference_in_changes_between_members_as_percent_of_their_mean_size": 5.9}, "PBEsol against HSE06": {"on_each_member's_sign": {"agree": 3, "disagree": 0}, "on_each_pair's_order": {"agree": 3, "disagree": 0}, "mean_difference": 6.03, "mean_absolute_difference_as_percent_of_the_mean_size": 15.2, "mean_absolute_difference_in_changes_between_members_as_percent_of_their_mean_size": 22.5}}}]}